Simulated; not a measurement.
{"formula": "Rb5Nb2S4Br9", "space_group": "Immm", "property": "orbital make-up of the electronic states", "method": {"name": "r²SCAN+rVV10, with Löwdin's projections of the states", "program": "our DFT code", "known_error": "In our tests on 61 crystals, our DFT code and VASP agreed within 0.05 eV on a centre and 1 point on a share nine times in ten, but another choice of orbitals often changes a share by 10 to 60% of itself, and typically moves a centre by 0.1 eV, or by 0.3 for an early metal's d and 0.7 for a metal's p."}, "notes": ["Our DFT code projects the states on free atoms' orbitals, made orthogonal by Löwdin's method, and our own script averages over energy, so counts and shares are approximate.", "A shell's centre is the mean energy of the middle 80% of its filled states, over all its element's atoms, and its marks are the means around their 10% and 90% points. Its count includes its share of the bonds, so a formally empty shell has one too.", "Energies are from the valence-band top, and states are counted down to −17 eV. A shell may have gaps between its marks, so its centre is a mean and needn't be a level. Weight in a distant band can pull a mark far out, and the centre too.", "The shares of the highest filled and the lowest empty state are means over any states that are degenerate with them. Those within 0.3 eV can differ, since a flatter band nearby can outweigh that state.", "The rest of the states lies in shells that aren't named, such as most elements' outer s, or in no orbital, as between the atoms. Most metals' empty p shells aren't projected on, so their neighbours' counts and shares take in part of that weight.", "These states are calculated without spin–orbit coupling, which would split Br 4p and Rb 4p.", "The remaining notes are on the crystal's structure and ground state.", "The gap in r²SCAN+rVV10 is typically 20 to 30% too narrow, by our tests."], "structure": {"cell": {"a": 7.251, "b": 10.454, "c": 16.154}, "sites": [["Rb", "2a", 0, 0, 0], ["Rb", "8l", 0, 0.2774, 0.3393], ["Nb", "4j", 0.5, 0, 0.4107], ["S", "8n", 0.2448, 0.4037, 0], ["Br", "2b", 0, 0.5, 0.5], ["Br", "8l", 0, 0.2409, 0.1319], ["Br", "8m", 0.2512, 0, 0.2876]], "relaxed_in": "r²SCAN+rVV10", "starting_structure": "a guess, made by putting other elements into another crystal's structure, and relaxing or resizing it with learned potentials"}, "values": {"filled_shells": {"Rb 4p": {"electrons_per_atom": 6.0, "centre_eV": -10.38, "lower_mark_eV": -10.5, "upper_mark_eV": -10.3}, "Nb 4d": {"electrons_per_atom": 3.9, "centre_eV": null, "lower_mark_eV": null, "upper_mark_eV": -0.2}, "S 3p": {"electrons_per_atom": 4.2, "centre_eV": null, "lower_mark_eV": null, "upper_mark_eV": -1.5}, "Br 4p": {"electrons_per_atom": 5.6, "centre_eV": -2.33, "lower_mark_eV": -3.7, "upper_mark_eV": -1.4}}, "shares_within_0.3_eV_of_the_valence_band_top_percent": {"Nb 4d": 67, "Br 4p": 20, "S 3p": 9, "the rest": 4}, "shares_within_0.3_eV_of_the_conduction_band_bottom_percent": {"Nb 4d": 45, "S 3p": 39, "Br 4p": 8, "the rest": 7}, "shares_of_the_highest_filled_state_percent": {"Nb 4d": 68, "Br 4p": 19, "S 3p": 9, "the rest": 4}, "shares_of_the_lowest_empty_state_percent": {"S 3p": 58, "Nb 4d": 33, "Br 4p": 3, "the rest": 6}}, "ground_state": {"method": "r²SCAN+rVV10", "program": "our DFT code", "energy_above_hull_meV_per_atom": 0, "magnetic_order": "none"}, "notes_on_the_results": {"notes": ["Part of Nb 4d lies far down, among the s bands, which pull its lower mark down to −9.7 eV, and can pull its centre too, which comes out at −3.16 eV, so neither is given as a value.", "Part of S 3p lies far down, among the s bands, which pull its lower mark down to −7.4 eV, and can pull its centre too, which comes out at −4.30 eV, so neither is given as a value.", "The highest energy at which Rb 4p holds most of the states is −10.26 eV, and the next band begins 4.10 eV above that."]}, "run_times": {"this_property": ["Our DFT code, r²SCAN+rVV10 single point with density of states (20 atoms, 5×5×5 k-mesh, 10×10×10 k-mesh for the density of states): 1.8 min on 16 vCPUs (Intel Xeon)."]}}